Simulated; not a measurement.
{"property": "segregation of a dopant, solute or vacancy to a planar fault", "host": "Ru", "host_structure": "hcp", "fault": "coherent twin boundary on (1 0 -1 1)", "guest": "Zr on a site of Ru", "series": ["Guests on sites of Ru at the coherent twin boundary on (1 0 -1 1) in hcp Ru"], "definition": "A segregation energy is that of the cell with the guest at a site, less that with it at the reference, 8.4 Å from the fault's middle. A negative one means that the fault binds the guest. The crystal is mirrored across the boundary.", "method": "r²SCAN, with plane waves and PAW, in a fixed periodic cell of 252 sites, in which the faults lie 19 Å apart and the guest 9.7 Å from its images. The learned potential PET-MAD, which knows no charge, relaxed 15 starts, with the guest or its neighbours pushed off each site. r²SCAN relaxed every atom, from each ideal site, keeping each start's symmetry. The plane waves faded out smoothly about a cutoff of 450 eV, with Gaussian smearing of 0.2 eV, and energies are taken to zero width. It was relaxed on 4×3×1 k-points, and its energy is on 7×6×1 (generalised). The DFT code's search for lower electronic states ran on each final structure, on the coarser mesh, and included magnetic ones. PBEsol and RPBE repeated the main sites as single points on r²SCAN's structures, at 360 and 360 eV. The structures were scaled by 0.996 for PBEsol and 1.011 for RPBE, which brings the pure host to that functional's own volume. There is no spin–orbit coupling, and no vibration or temperature. Neighbours are listed out to 3.22 Å, or to 1.22 times the nearest one's distance if that is more.", "known_errors": "These segregation energies haven't been checked against measurements. Wider or longer cells, or denser k-meshes, moved the energies of ten substitutional solutes in nonmagnetic elemental metals by 0.005 eV (5%) on average, and at most by 0.02. Larger cells weren't tried in compounds. A search with three times the starts and no symmetry changed one of 13 cases drawn at random, none of them an interstitial, by over 0.01 eV. That was Ni in TiN, by 0.06, which can leave its site in several directions. A metal's expansion is an estimate, corrected by the finer mesh's stress and a guessed stiffness, and can differ by 0.05 Å from its relaxed structure's.", "doubts": ["Some of these results are doubtful; see the notes after them."], "segregation_energy_on_the_tighter_site_in_the_fault's_middle_plane_eV": {"r2SCAN": 0.296, "PBEsol": 0.292, "RPBE": 0.287}, "agreement": "The methods agree on the sign. They span 0.009, or 3% of their mean size.", "lowest_site_near_the_fault": {"height_ang": 0.0, "segregation_energy_eV": {"r2SCAN": -0.591, "PBEsol": -0.606, "RPBE": -0.554}}, "sites": [{"height_ang": 0.0, "segregation_energy_eV": {"r2SCAN": 0.296, "PBEsol": 0.292, "RPBE": 0.287}, "r2SCAN": {"without_the_guest": {"neighbours_ang": "2 Ru at 2.526, 4 Ru at 2.610, 2 Ru at 2.617, 1 Ru at 2.623, 2 Ru at 2.704", "bader_charge_e": 0.0}, "neighbours_ang": "2 Ru at 2.593, 2 Ru at 2.676, 4 Ru at 2.701, 1 Ru at 2.707, 2 Ru at 2.752", "move_off_the_site_ang": 0.01, "bader_charge_e": 1.52, "segregation_on_the_coarser_mesh_eV": 0.267}}, {"height_ang": 0.0, "segregation_energy_eV": {"r2SCAN": -0.591, "PBEsol": -0.606, "RPBE": -0.554}, "r2SCAN": {"without_the_guest": {"neighbours_ang": "2 Ru at 2.617, 1 Ru at 2.623, 2 Ru at 2.704, 4 Ru at 2.726, 4 Ru at 2.886", "bader_charge_e": 0.0}, "neighbours_ang": "2 Ru at 2.671, 1 Ru at 2.679, 2 Ru at 2.772, 4 Ru at 2.801, 4 Ru at 2.929", "move_off_the_site_ang": 0.01, "bader_charge_e": 1.6, "segregation_on_the_coarser_mesh_eV": -0.62}}, {"height_ang": -1.89, "segregation_energy_eV": {"r2SCAN": -0.074}, "r2SCAN": {"without_the_guest": {"neighbours_ang": "3 Ru at 2.609, 1 Ru at 2.675, 2 Ru at 2.685, 2 Ru at 2.704, 2 Ru at 2.716, 2 Ru at 2.726", "bader_charge_e": -0.01}, "neighbours_ang": "1 Ru at 2.643, 2 Ru at 2.697, 2 Ru at 2.737, 1 Ru at 2.750, 2 Ru at 2.769, 2 Ru at 2.792, 2 Ru at 2.803", "move_off_the_site_ang": 0.08, "bader_charge_e": 1.57, "segregation_on_the_coarser_mesh_eV": -0.105}}, {"height_ang": -8.07, "segregation_energy_eV": {"r2SCAN": 0.03}, "r2SCAN": {"without_the_guest": {"neighbours_ang": "6 Ru at 2.642, 6 Ru at 2.705", "bader_charge_e": 0.0}, "neighbours_ang": "5 Ru at 2.711, 1 Ru at 2.720, 4 Ru at 2.765, 2 Ru at 2.768", "move_off_the_site_ang": 0.0, "bader_charge_e": 1.57, "segregation_on_the_coarser_mesh_eV": 0.025}}, {"height_ang": -8.41, "role": "the reference", "stands_at_eV": 0.0, "r2SCAN": {"without_the_guest": {"neighbours_ang": "6 Ru at 2.643, 4 Ru at 2.702, 2 Ru at 2.705", "bader_charge_e": 0.0}, "neighbours_ang": "3 Ru at 2.709, 3 Ru at 2.716, 4 Ru at 2.763, 2 Ru at 2.770", "move_off_the_site_ang": 0.0, "bader_charge_e": 1.58}}], "relaxation_volume_at_the_reference_from_the_cell's_pressure_r2SCAN_ang3": 6.9, "clean_fault_r2SCAN": {"energy_mJ_per_m2": 589, "expansion_along_the_normal_ang": 0.06, "volume_for_each_site_ang3": 13.55}, "perfect_crystal_r2SCAN": {"space_group": "P6_3/mmc (194)", "unstrained_cell_to_which_the_indices_refer": {"a_ang": 2.704, "b_ang": 2.704, "c_ang": 4.263, "alpha": 90.0, "beta": 90.0, "gamma": 120.0}, "bulk_modulus_at_fixed_shape_and_sites_GPa": 338}, "structures_r2SCAN": {"about": "The atoms are those nearest the guest, in Å from it, with z along the fault's normal.", "cell_ang": [[0.0, -9.727, 0.0], [9.465, 4.864, 0.0], [0.0, 0.0, 37.078]], "at_a_height_of_0.0_ang": ["Zr 0.000 0.000 0.000", "Ru 0.000 -1.106 -2.345", "Ru 0.000 -1.106 2.345", "Ru 1.384 -2.290 0.000", "Ru -1.384 -2.290 0.000", "Ru 1.408 1.234 -1.947", "Ru 1.408 1.234 1.947", "Ru -1.408 1.234 -1.947", "Ru -1.408 1.234 1.947", "Ru 0.000 2.707 0.000", "Ru 2.752 0.008 0.000", "Ru -2.752 0.008 0.000", "Ru 2.695 -1.077 -2.279", "Ru 2.695 -1.077 2.279", "Ru -2.695 -1.077 -2.279", "Ru -2.695 -1.077 2.279", "Ru -2.693 2.611 0.000", "Ru 2.693 2.611 0.000", "Ru 0.000 -3.654 -1.876", "Ru 0.000 -3.654 1.876", "Ru 1.357 0.038 -4.316", "Ru 1.357 0.038 4.316", "Ru -1.357 0.038 -4.316", "Ru -1.357 0.038 4.316", "Ru 0.000 2.294 -3.974", "Ru 0.000 2.294 3.974", "Ru -1.354 3.793 -2.282", "Ru -1.354 3.793 2.282", "Ru 1.354 3.793 -2.282", "Ru 1.354 3.793 2.282"], "at_the_reference": ["Zr 0.000 0.000 0.000", "Ru 1.387 2.298 0.354", "Ru -1.387 2.298 0.354", "Ru 0.000 -2.687 0.349", "Ru -1.385 -1.531 -1.764", "Ru 1.385 -1.531 -1.764", "Ru 0.000 1.150 2.463", "Ru 2.762 -0.001 0.008", "Ru -2.762 -0.001 0.008", "Ru -1.387 -1.142 2.100", "Ru 1.387 -1.142 2.100", "Ru 1.376 1.149 -2.111", "Ru -1.376 1.149 -2.111", "Ru -2.691 -2.602 0.338", "Ru 2.691 -2.602 0.338", "Ru 0.000 3.362 -1.707", "Ru 2.694 1.121 2.395", "Ru -2.694 1.121 2.395", "Ru 0.000 -0.372 -3.761", "Ru 0.000 3.730 2.045", "Ru 0.000 -3.729 -2.054", "Ru -1.357 -3.750 2.401", "Ru 1.357 -3.750 2.401", "Ru 2.701 3.384 -1.719", "Ru -2.701 3.384 -1.719", "Ru 1.356 -0.001 4.459", "Ru 4.062 2.256 0.348", "Ru -4.062 2.256 0.348", "Ru -1.356 -0.001 4.459", "Ru -4.063 -1.500 -1.722"]}, "notes_on_the_results": {"doubts": ["The two farthest sites differ by 0.030 eV, or 5% of the largest energy near the fault, so the reference is that uncertain."]}, "run_times": ["r²SCAN relaxation of the perfect crystal, in the DFT code (2 atoms): 19 s on 8 vCPUs (AMD EPYC).", "a search of a boundary's structures on the learned potential PET-MAD (36 atoms): 39 s on 16 vCPUs (Intel Xeon).", "r²SCAN relaxation of a fault, with single points of it and of the perfect crystal, in the DFT code (36 atoms): 875 s on 16 vCPUs (AMD EPYC).", "a search of a guest's sites and forms on the learned potential PET-MAD (252 atoms): 58 s on 16 vCPUs (Intel Xeon).", "r²SCAN runs of the wide cell without a guest, in the DFT code, 2 runs (252 atoms): 1,141 to 3,319 s each on 16 vCPUs (Intel Xeon, Intel Xeon 6975P-C).", "r²SCAN relaxation and single point of a guest at one site, in the DFT code, 5 runs (252 atoms): 2,324 to 9,513 s each on 32 vCPUs (AMD EPYC, AMD EPYC 9755, Intel Xeon).", "PBEsol search for the perfect crystal's volume, in the DFT code (2 atoms): 7 s on 8 vCPUs (AMD EPYC).", "PBEsol single points on r²SCAN's structures, in the DFT code, 2 runs (252 atoms): 57 to 75 s each on one H100.", "PBEsol single points on r²SCAN's structures, in the DFT code (252 atoms): 3,963 s on 32 vCPUs (AMD EPYC 9755).", "RPBE search for the perfect crystal's volume, in the DFT code (2 atoms): 9 s on 8 vCPUs (AMD EPYC).", "RPBE single points on r²SCAN's structures, in the DFT code, 3 runs (252 atoms): 1,463 to 2,231 s each on 32 vCPUs (AMD EPYC 9755)."]}